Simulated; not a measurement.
{"material": "C2/c SrAl₄O₇(001) on F-43m GaN(110)", "family": "junctions of semiconductors and insulators", "design": {"substrate": "GaN F-43m", "film": "SrAl4O7", "fit": 1}, "method": "One abrupt interface between two stoichiometric slabs in vacuum, at 0 K, with the film strained to the substrate. Each crystal was relaxed beforehand in r²SCAN+rVV10 in VASP. The learned potential PET-MAD ranked its faces and endings, and with D3 chose the arrangement, and but for a ferromagnet set the film's thinning and inner displacements and each slab's far face, which DFT holds as they are. r²SCAN+rVV10 in our DFT code (PAW, 480 eV, dipole correction) relaxed up to 6 Å on each side of the interface, and the same atoms of each slab alone, for up to three pairs of endings. The values are those of the pair with the highest work of separation less what its two cuts cost in the potential. Band edges are those of the unstrained bulk crystals in HSE06, plus any spin–orbit shift from r²SCAN in VASP, lined up by the atoms' potentials in each slab's middle, and followed to the interface along any field there.", "check_against_measurements": {"summary": "The valence offsets were compared with published measurements on 103 pairs, whatever face was measured, and the conduction offsets on 40, many of them derived from measured gaps. They were 0.91 and 0.93 eV off (root mean square). Half of the valence offsets were within 0.38 eV, but 19 missed by over 1 eV, and the worst by 3.9 eV. Sorted afterwards, those with a face that is said to be made neutral by a partly filled plane, or with a warning of a field, did no better than predicting no change, and those with a gap of over 6 eV were about 1.2 eV off. The work and the dipole are unchecked. About a fifth of the library was added after this comparison: most of its magnets, ordered alloys and semimetals, every crystal of over 24 atoms, and those with Pr, Nd or a noble gas.", "properties": {"valence offset": {"bar": "missed, with a mean error in a change of 0.92 eV, against a bar of 0.35 and 1.76 for predicting no change", "least_change_taken_as_resolved": "0.95 eV"}, "conduction offset": {"bar": "missed, with a mean error in a change of 0.70 eV, against a bar of 0.35 and 1.42 for predicting no change", "least_change_taken_as_resolved": "0.95 eV"}}}, "known_limit": "Our DFT code often warns that a k-mesh, which is shifted off Γ, lacks the crystal's symmetry. For 107 bulk crystals with that warning, the HSE06 gaps were within 0.1 eV of VASP's. Its effect on the slabs is untested.", "warnings": ["Nothing tests whether the two crystals would react, or whether this interface could be grown. Other faces, endings or oxygen contents can give very different values."], "caution": "Some of these results are doubtful; see the notes after them.", "substrate": {"formula": "GaN", "space_group": "F-43m", "lattice_lengths_A": [4.497, 4.497, 4.497], "face": "(110)", "cells_in_the_ending": 1, "outer_planes_before_relaxing": "GaN, GaN at 1.6 Å", "hse06_gap_eV": 3.0, "spin_orbit_coupling_included": true, "bare_ionisation_energy_eV": 6.66, "bare_electron_affinity_eV": 3.66}, "film": {"formula": "SrAl4O7", "space_group": "C2/c", "lattice_lengths_A": [13.008, 9.011, 5.534], "face": "(001)", "cells_in_the_ending": 1, "outer_planes_before_relaxing": "O₂, AlO at 0.7 Å, SrAl₂O at 1.1 Å, AlO at 1.4 Å", "hse06_gap_eV": 5.59, "spin_orbit_coupling_included": true, "bare_ionisation_energy_eV": 8.09, "bare_electron_affinity_eV": 2.5}, "fit": "1 cell of SrAl₄O₇(001) on 4 of GaN(110), with [1-10] along [1-1-1], in 57.2 Å² and 180 atoms; the film is strained by −0.2% and −2.2% in the plane and +0.9% along its normal", "values": {"valence_offset_eV": -0.96, "conduction_offset_eV": 1.62, "work_of_separation_J_per_m2": 1.47, "shortest_distance_across_A": 1.9, "interface_dipole_eV": 0.47, "alignment": "straddling (type I), with the lower conduction edge in GaN and the higher valence edge in GaN"}, "standard_errors": {}, "definitions": {"valence_offset_eV": "The film's valence edge less the substrate's.", "conduction_offset_eV": "The film's conduction edge less the substrate's.", "work_of_separation_J_per_m2": "The energy to part the interface into two relaxed slabs, with the film still strained.", "shortest_distance_across_A": "The shortest distance between an atom of the substrate and one of the film.", "interface_dipole_eV": "How far joining raises the film's levels against the substrate's, from where a common vacuum level puts them."}, "search": ["the learned potential PET-MAD, with D3's dispersion, relaxed 32 placings, and has a work of separation of 1.47 J/m² for this one", "GaN ends, before relaxing and in one cell of its face, in GaN, GaN at 1.6 Å", "SrAl₄O₇ ends, before relaxing and in one cell of its face, in O₂, AlO at 0.7 Å, SrAl₂O at 1.1 Å, AlO at 1.4 Å"], "other_endings": [], "bonding": "shortest distance across 1.90 Å (O–Ga, the film's atom first); contacts within 1.17 times their covalent radii and 0.7 Å of both atoms' shortest: O–Ga 5.2 per nm² at 1.90–2.03 Å, Al–N 3.5 per nm² at 1.95–2.24 Å, Sr–N 3.5 per nm² at 2.91–3.06 Å", "structure": {"cell_A": [[6.359, 4.497, 0.0], [-6.359, 4.497, 0.0], [0.0, 0.0, 50.4]], "symbols": "Ga N Ga N Ga N Ga N Ga N Ga N Ga N Ga N Ga N Ga N Ga N Ga N Ga N Ga N Ga N Ga N Ga N Ga N Ga N Ga N Ga N Ga N Ga N Ga N Ga N Ga N Ga N Ga N Ga N Ga N Ga N Ga N Ga N Ga N Ga N Ga N Ga N Ga N Ga N Ga N Ga N Ga N Ga N Ga N Ga N Ga N Ga N Ga N O O O Al Al Sr O Al Al O O O O O O Al Al Sr O Al Al O O O O O O Al Al Sr O Al Al O O O O O O Al Al Sr O Al Al O O O O O O Al Al Sr O Al Al O O O O O O Al Al Sr O Al Al O O O O O O Al Al Sr O Al Al O O O", "substrate_atoms": 96, "positions_from_the_learned_potential_A": [[-1.59, 6.96, 7.1], [0.0, 7.86, 6.88], [-3.18, 4.51, 8.43], [-1.59, 5.61, 8.47], [-1.59, 6.75, 10.09], [3.18, 3.38, 10.06], [-3.18, 4.5, 11.65], [-1.59, 5.62, 11.65], [-1.59, 6.74, 13.24], [3.18, 3.37, 13.24], [-0.0, 4.5, 14.83], [-1.59, 5.62, 14.83], [-1.59, 6.74, 16.42], [-0.0, 7.87, 16.42], [-3.18, 4.5, 18.01], [-1.59, 5.62, 18.01], [-1.59, 6.74, 19.59], [3.18, 3.37, 19.6], [-3.18, 4.49, 21.18], [-1.59, 5.62, 21.17], [-1.6, 6.73, 22.8], [3.19, 3.36, 22.76], [-3.23, 4.62, 24.22], [-1.64, 5.64, 24.36], [1.59, 2.47, 7.1], [3.18, 3.36, 6.88], [0.0, 0.02, 8.43], [-4.77, 5.61, 8.47], [1.59, 2.26, 10.09], [0.0, 3.38, 10.06], [0.0, 0.0, 11.65], [1.59, 1.12, 11.65], [1.59, 2.25, 13.24], [0.0, 3.37, 13.24], [-3.18, 4.5, 14.83], [1.59, 1.12, 14.83], [1.59, 2.25, 16.42], [3.18, 3.37, 16.42], [0.0, 0.0, 18.01], [1.59, 1.12, 18.01], [1.59, 2.25, 19.59], [-0.0, 3.36, 19.59], [0.01, 0.01, 21.13], [1.59, 1.13, 21.18], [1.58, 2.29, 22.78], [-0.03, 3.37, 22.75], [0.08, 0.17, 24.05], [1.58, 1.18, 24.35], [1.59, 6.96, 7.1], [-3.18, 3.36, 6.88], [0.0, 4.51, 8.43], [1.59, 5.61, 8.47], [1.59, 6.75, 10.09], [0.0, 7.88, 10.06], [0.0, 4.5, 11.65], [1.59, 5.62, 11.65], [1.59, 6.74, 13.24], [0.0, 7.87, 13.24], [3.18, 4.5, 14.83], [1.59, 5.62, 14.83], [1.59, 6.74, 16.42], [-3.18, 3.37, 16.42], [0.0, 4.5, 18.01], [1.59, 5.62, 18.01], [1.59, 6.74, 19.59], [-0.0, 7.86, 19.58], [-0.01, 4.5, 21.16], [1.59, 5.62, 21.17], [1.6, 6.73, 22.79], [0.0, 7.84, 22.72], [-0.04, 4.64, 24.2], [1.6, 5.56, 24.27], [-1.59, 2.47, 7.1], [0.0, 3.36, 6.88], [3.18, 4.51, 8.43], [4.77, 5.61, 8.47], [-1.59, 2.26, 10.09], [-3.18, 3.38, 10.06], [3.18, 4.5, 11.65], [-1.59, 1.12, 11.65], [-1.59, 2.25, 13.24], [-3.18, 3.37, 13.24], [-0.0, 8.99, 14.83], [4.77, 5.62, 14.83], [-1.59, 2.25, 16.42], [-0.0, 3.37, 16.42], [3.18, 4.5, 18.01], [-1.59, 1.12, 18.01], [-1.59, 2.25, 19.61], [-3.18, 3.37, 19.6], [3.18, 4.5, 21.17], [-1.59, 1.12, 21.22], [-1.59, 2.27, 22.83], [-3.18, 3.34, 22.78], [3.17, 4.61, 24.22], [4.84, 5.54, 24.47], [3.98, 5.31, 43.52], [-2.8, 4.07, 43.31], [2.84, 2.54, 43.21], [-1.29, 3.89, 42.56], [-0.69, 0.8, 42.84], [1.89, 6.73, 42.85], [-5.4, 4.73, 43.12], [-3.82, 5.43, 42.78], [3.46, 3.95, 42.5], [-0.52, 2.43, 42.22], [5.09, 3.98, 41.75], [-0.54, 5.18, 41.72], [2.38, 4.55, 41.23], [-3.22, 5.4, 40.94], [2.39, 7.17, 40.52], [-1.53, 5.63, 40.32], [5.46, 4.18, 40.05], [0.68, 3.05, 40.1], [0.62, 0.51, 40.03], [-4.18, 4.29, 39.95], [2.67, 5.59, 39.84], [-1.15, 7.08, 39.47], [4.32, 5.3, 39.23], [-1.24, 4.4, 39.07], [1.69, 5.15, 38.46], [-3.82, 4.29, 38.21], [1.59, 2.47, 37.82], [-2.16, 4.02, 37.62], [4.7, 5.34, 37.47], [-0.1, 6.55, 37.38], [6.24, 4.56, 37.38], [-4.94, 5.34, 37.29], [1.94, 4.02, 37.14], [-1.82, 2.47, 36.95], [3.59, 4.29, 36.55], [-1.91, 5.16, 36.3], [0.94, 4.45, 35.78], [-4.56, 5.31, 35.53], [0.85, 7.13, 35.13], [-2.9, 5.59, 34.94], [3.97, 4.27, 34.79], [-0.87, 3.06, 34.7], [5.51, 5.05, 34.7], [-5.67, 4.26, 34.61], [1.19, 5.58, 34.46], [-2.56, 7.14, 34.26], [2.85, 5.32, 33.88], [-2.66, 4.46, 33.62], [0.19, 5.15, 33.1], [-5.31, 4.29, 32.84], [0.1, 2.47, 32.46], [-3.65, 4.02, 32.25], [3.21, 5.34, 32.11], [-1.6, 6.55, 32.02], [4.75, 4.56, 32.02], [-0.08, 0.84, 31.93], [0.44, 4.02, 31.78], [-3.32, 2.47, 31.58], [2.1, 4.29, 31.19], [-3.41, 5.21, 31.01], [-0.54, 4.52, 30.44], [0.24, 0.9, 30.15], [-0.53, 7.19, 29.62], [-4.41, 5.54, 29.64], [2.46, 4.18, 29.39], [-2.28, 3.0, 29.49], [4.02, 4.9, 29.16], [5.66, 4.31, 29.06], [-0.26, 5.59, 29.03], [2.35, 2.53, 28.88], [1.32, 5.06, 28.37], [-4.27, 4.2, 28.54], [-1.52, 5.12, 27.91], [6.09, 4.59, 27.25], [-1.75, 2.37, 27.26], [-4.91, 3.8, 27.0], [1.41, 5.23, 26.48], [-3.03, 6.6, 26.72], [3.14, 4.5, 26.25], [4.73, 5.41, 26.41], [-1.53, 3.94, 26.64], [0.8, 6.83, 26.55], [0.13, 4.01, 25.98], [-3.3, 4.13, 26.06]], "relaxed_positions_A": [[-1.59, 6.96, 7.1], [0.0, 7.86, 6.88], [-3.18, 4.51, 8.43], [-1.59, 5.61, 8.47], [-1.59, 6.75, 10.09], [3.18, 3.38, 10.06], [-3.18, 4.5, 11.65], [-1.59, 5.62, 11.65], [-1.59, 6.74, 13.24], [3.18, 3.37, 13.24], [0.0, 4.5, 14.83], [-1.59, 5.62, 14.83], [-1.59, 6.74, 16.42], [0.0, 7.87, 16.42], [-3.18, 4.5, 18.01], [-1.59, 5.62, 18.01], [-1.59, 6.74, 19.6], [3.18, 3.37, 19.6], [-3.17, 4.5, 21.18], [-1.59, 5.62, 21.17], [-1.6, 6.73, 22.8], [3.19, 3.36, 22.77], [-3.22, 4.62, 24.22], [-1.64, 5.65, 24.36], [1.59, 2.47, 7.1], [3.18, 3.36, 6.88], [0.0, 0.02, 8.43], [-4.77, 5.61, 8.47], [1.59, 2.26, 10.09], [0.0, 3.38, 10.06], [0.0, 0.0, 11.65], [1.59, 1.12, 11.65], [1.59, 2.25, 13.24], [0.0, 3.37, 13.24], [-3.18, 4.5, 14.83], [1.59, 1.12, 14.83], [1.59, 2.25, 16.42], [3.18, 3.37, 16.42], [0.0, 0.0, 18.01], [1.59, 1.12, 18.01], [1.59, 2.25, 19.6], [-0.0, 3.36, 19.59], [0.01, 0.01, 21.14], [1.6, 1.13, 21.18], [1.58, 2.29, 22.79], [-0.03, 3.37, 22.75], [0.08, 0.17, 24.08], [1.58, 1.19, 24.36], [1.59, 6.96, 7.1], [-3.18, 3.36, 6.88], [0.0, 4.51, 8.43], [1.59, 5.61, 8.47], [1.59, 6.75, 10.09], [0.0, 7.88, 10.06], [0.0, 4.5, 11.65], [1.59, 5.62, 11.65], [1.59, 6.74, 13.24], [0.0, 7.87, 13.24], [3.18, 4.5, 14.83], [1.59, 5.62, 14.83], [1.59, 6.74, 16.42], [-3.18, 3.37, 16.42], [0.0, 4.5, 18.01], [1.59, 5.62, 18.01], [1.59, 6.74, 19.6], [-0.0, 7.87, 19.58], [-0.01, 4.5, 21.16], [1.58, 5.62, 21.17], [1.6, 6.73, 22.8], [0.01, 7.85, 22.73], [-0.04, 4.65, 24.2], [1.6, 5.57, 24.28], [-1.59, 2.47, 7.1], [0.0, 3.36, 6.88], [3.18, 4.51, 8.43], [4.77, 5.61, 8.47], [-1.59, 2.26, 10.09], [-3.18, 3.38, 10.06], [3.18, 4.5, 11.65], [-1.59, 1.12, 11.65], [-1.59, 2.25, 13.24], [-3.18, 3.37, 13.24], [0.0, 8.99, 14.83], [4.77, 5.62, 14.83], [-1.59, 2.25, 16.42], [0.0, 3.37, 16.42], [3.18, 4.5, 18.01], [-1.59, 1.12, 18.01], [-1.59, 2.24, 19.61], [-3.18, 3.37, 19.6], [3.17, 4.5, 21.17], [-1.59, 1.12, 21.22], [-1.59, 2.26, 22.83], [-3.18, 3.34, 22.78], [3.17, 4.61, 24.22], [4.84, 5.55, 24.48], [3.98, 5.31, 43.53], [-2.8, 4.07, 43.32], [2.84, 2.54, 43.22], [-1.3, 3.89, 42.57], [-0.69, 0.8, 42.85], [1.89, 6.73, 42.86], [-5.4, 4.73, 43.13], [-3.82, 5.43, 42.79], [3.46, 3.95, 42.51], [-0.52, 2.43, 42.23], [5.09, 3.98, 41.76], [-0.55, 5.18, 41.73], [2.38, 4.55, 41.24], [-3.22, 5.4, 40.95], [2.39, 7.17, 40.53], [-1.53, 5.64, 40.33], [5.45, 4.18, 40.06], [0.67, 3.05, 40.11], [0.61, 0.51, 40.04], [-4.19, 4.29, 39.96], [2.67, 5.6, 39.85], [-1.15, 7.08, 39.48], [4.32, 5.3, 39.24], [-1.24, 4.4, 39.08], [1.69, 5.15, 38.47], [-3.82, 4.29, 38.22], [1.59, 2.47, 37.83], [-2.16, 4.03, 37.63], [4.7, 5.34, 37.48], [-0.1, 6.55, 37.39], [6.24, 4.56, 37.39], [-4.94, 5.34, 37.3], [1.93, 4.02, 37.15], [-1.82, 2.48, 36.96], [3.59, 4.29, 36.56], [-1.91, 5.16, 36.31], [0.94, 4.45, 35.79], [-4.56, 5.32, 35.54], [0.85, 7.14, 35.14], [-2.91, 5.59, 34.95], [3.97, 4.27, 34.8], [-0.87, 3.06, 34.71], [5.5, 5.05, 34.71], [-5.67, 4.27, 34.62], [1.19, 5.58, 34.47], [-2.56, 7.14, 34.27], [2.85, 5.32, 33.88], [-2.66, 4.46, 33.63], [0.19, 5.15, 33.11], [-5.32, 4.29, 32.85], [0.09, 2.47, 32.47], [-3.66, 4.03, 32.26], [3.2, 5.34, 32.12], [-1.6, 6.55, 32.03], [4.74, 4.56, 32.03], [-0.08, 0.85, 31.94], [0.44, 4.02, 31.79], [-3.32, 2.48, 31.59], [2.09, 4.29, 31.2], [-3.41, 5.21, 31.02], [-0.54, 4.53, 30.44], [0.24, 0.91, 30.16], [-0.52, 7.2, 29.63], [-4.41, 5.54, 29.65], [2.45, 4.19, 29.4], [-2.27, 3.0, 29.5], [4.01, 4.9, 29.15], [5.65, 4.32, 29.07], [-0.26, 5.59, 29.05], [2.34, 2.54, 28.89], [1.32, 5.08, 28.37], [-4.25, 4.22, 28.54], [-1.52, 5.12, 27.92], [6.09, 4.59, 27.26], [-1.75, 2.37, 27.26], [-4.9, 3.8, 27.01], [1.41, 5.23, 26.48], [-3.06, 6.59, 26.72], [3.13, 4.49, 26.25], [4.72, 5.41, 26.42], [-1.53, 3.95, 26.65], [0.81, 6.84, 26.52], [0.13, 4.01, 25.98], [-3.3, 4.13, 26.06]], "largest_force_eV_per_A": 0.061}, "notes_on_the_results": {"warnings": ["The interface has rearranged, moving an atom of O in SrAl₄O₇ by 2.0 Å. The work includes that, and another search could end elsewhere."]}, "run_times": ["structure search with the learned potential PET-MAD and D3 (180 atoms): 376 s on 16 vCPUs (AMD EPYC).", "r²SCAN+rVV10 potentials and edges of a bulk crystal in our DFT code, 2 runs (2 to 24 atoms): 6 s each on 16 vCPUs (AMD EPYC).", "HSE06 band edges of a bulk crystal in our DFT code, 2 runs (2 to 24 atoms): 4 to 15 s each on 16 vCPUs (AMD EPYC).", "r²SCAN+rVV10 relaxation of a slab in our DFT code, 3 runs (84 to 180 atoms): 31 to 130 s each on 16 vCPUs (AMD EPYC).", "r²SCAN+rVV10 single point of a slab in our DFT code, 3 runs (84 to 180 atoms): 37 to 374 s each on 16 vCPUs (AMD EPYC)."]}